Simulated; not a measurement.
{"property": "binding of a point defect to a dislocation", "host": "W", "host_structure": "bcc", "dislocation": "1/2⟨111⟩ screw dislocation", "burgers_vector": "1/2⟨111⟩, 2.73 Å long", "line": "⟨111⟩", "defect": "interstitial H", "series": ["Interstitials at the 1/2⟨111⟩ screw dislocation in W, by defect", "Interstitial H at the dislocations of W, by dislocation", "Interstitial H at the 1/2⟨111⟩ screw dislocation in bcc elements, by host"], "definition": "The defect's energy in the perfect crystal less that at its best place found at the core, each over the same cell without it, so that a positive value means attraction. The defect is defined by the atoms added and removed, and may take any shape.", "cell": "A periodic cell of 693 atoms, 8.2 Å long along the line, has two straight dislocations of opposite sign. Each lies 24 Å from the nearest other, and the cell was strained to cancel its mean normal stresses across the line, which leaves shear stresses of up to 0.2 GPa. One dislocation takes the defect.", "method": "Plane-wave PAW DFT in our DFT code, at 0 K, with no vibrations or spin–orbit coupling. Every run has a cutoff of 330 eV (the middle of its fade, and below the program's default for many elements), with our DFT code's larger frozen core for W, and Gaussian smearing of 0.25 eV. PBEsol relaxed the structures, at its own lattice. The values in r²SCAN and RPBE are single points on those, scaled to each one's own volume. Each supercell's energy follows our DFT code's search for lower electronic states, magnetic ones included. The reference is a perfect supercell of 216 atoms with the same length along the line. Forces are under 0.02 eV/Å, with the atoms over 11 Å across the line from the defect held, on a 1×1×2 k-mesh that is shifted by a quarter step. Half-shifted meshes of 2×2×8 and 3×3×8 in the two cells, run from the same moments with no new search, change PBEsol's binding by -0.05 eV, which is added to each method's value. They also decide between places within 0.08 eV.", "search": "At the core the learned potential PET-MAD made 80 relaxations, from unlike hollows and other places and from random leaps. DFT relaxed 4 structures: the lowest of those. The perfect crystal was searched likewise, with 1 in DFT.", "known_errors": "This kind of calculation narrowly missed its check against measurements. r²SCAN gave 9 of 13 bindings within a factor of 1.5 (median error 18%), while H in Al, N in Fe, O in Ta and Ag in Al were 36 to 70% too weak. Differences between like cases had 13 of 16 signs right, but a median error of 53%, where 50% was allowed. That covers only the hosts Al, Fe, Ni, Cu, Ag, Ta and W. In a test with embedded-atom potentials, this cell bound a vacancy 0% more strongly in W and 6% more strongly in Fe than a cell over twice as wide. In 5 DFT repeats, a line at least half as long again changed the binding by 0.015 eV (3%) on average. In 11 random cases, a search twice as wide and from another seed changed none by over 0.03 eV (3%). On nine bindings in Al, Cu, Mo and W, eight of them in smaller cells, r²SCAN in VASP differed by 0.012 eV (2%) on average, and by at most 0.035 eV (9%). On 27 in Al, Nb and Ta it differed by 0.029 eV (4%) on average, and most for Fe, whose moments differed too: by 0.12 eV (14%) in Ta, and by 0.23 eV in Nb, where our DFT code found no binding. In 58 tests of r²SCAN, PBEsol and RPBE on small cells, these settings gave forces within 0.5% of those at 600 eV with the default cores.", "binding_energy_eV": {"PBEsol": 0.52, "r²SCAN": 0.46, "RPBE": 0.46}, "agreement": "All find attraction. They span 0.06 eV, or 12% of their mean size.", "by_place": {"about": "PBEsol's binding at each unlike place that it relaxed, on the relaxations' mesh, plus the finer meshes' change of the best place's binding. So the other rows can be 0.1 eV off.", "columns": ["x from the core's middle (Å)", "y", "the clean site's volume (% over the crystal's)", "nearest atoms", "binding (eV)"], "rows": [[1.3, 1.7, 2.4, "5 W at 1.95–2.03 Å", 0.52], [0.0, 0.3, 3.4, "4 W at 1.85–1.88 Å", 0.51], [1.2, 1.1, 2.4, "5 W at 1.94–2.14 Å", 0.49], [-2.2, -1.4, 1.9, "4 W at 1.83–1.84 Å", 0.23]]}, "structures_in_PBEsol": {"about": "Of the main states. Atoms are given in Å from the guest, with z along the line, and at the core y normal to {110}. The crystal's nearest neighbours are 2.73 Å apart. An interstitial's clean site is the six nearest atoms of the clean cell. A Löwdin charge depends on its basis, and suits only a comparison of the two places.", "clean_core": {"atoms_unlike_the_crystal's_by_common_neighbour_analysis_in_2.73_ang_of_line": {"other": 3}}, "at_the_core": {"ang_from_the_core's_middle": 2.1, "clean_site's_Voronoi_volume_percent_over_the_crystal's": 2.4, "nearest_atoms": "5 W at 1.95–2.03 Å", "host_atoms_that_moved_over_0.3_bonds": 0, "Lowdin_charge_e": -0.11, "moment_added_to_the_cell_muB": 0.0, "atoms": ["H 0.00 0.00 0.00", "W -1.40 -0.28 1.33", "W 1.41 -0.30 -1.33", "W 0.02 1.97 0.04", "W -1.34 -0.27 -1.49", "W 1.37 -0.28 1.47", "W 0.06 -2.54 -0.71", "W 0.05 -2.52 2.03", "W -2.60 1.97 -0.52", "W 0.02 1.96 -2.70", "W 2.62 1.96 0.70", "W 0.01 1.96 2.77", "W -2.60 -2.56 0.25", "W 2.63 -2.54 0.31", "W 2.62 1.96 -2.03", "W -2.60 1.98 2.21", "W 3.93 -0.29 -0.41", "W -3.95 -0.27 0.66"]}, "in_the_perfect_crystal": {"nearest_atoms": "4 W at 1.83 Å", "host_atoms_that_moved_over_0.3_bonds": 0, "Lowdin_charge_e": -0.12, "moment_added_to_the_cell_muB": 0.0, "atoms": ["H 0.00 0.00 0.00", "W 0.33 -1.73 0.47", "W 1.67 0.58 -0.47", "W -1.01 0.58 1.41", "W -1.01 0.58 -1.41", "W 1.61 0.56 2.28", "W 0.32 -1.68 -2.29", "W 0.32 2.81 0.45", "W -2.27 -1.68 -0.46", "W 2.90 -1.67 1.36", "W 0.31 -1.67 3.19", "W 2.90 -1.68 -1.37", "W 1.60 0.56 -3.19", "W -2.26 -1.68 2.28", "W 0.32 2.80 -2.28", "W -3.56 0.56 0.45", "W -2.27 2.80 -0.45"]}}, "run_times": ["PBEsol relaxation of the host alone in the dipole's cell, with a search for lower electronic states, in our DFT code (693 atoms): 180 s on one H200.", "a search of a defect's sites and shapes, with the learned potential PET-MAD, 2 runs (216 to 693 atoms): 137 to 285 s each on 16 vCPUs (AMD EPYC, Intel Xeon).", "PBEsol relaxation of the defect in the dipole's cell, with a search for lower electronic states, in our DFT code (694 atoms): 172 s on one H200.", "PBEsol relaxation of the defect in the dipole's cell, with a search for lower electronic states, in our DFT code, 3 runs (694 atoms): 165 to 176 s each on one H100.", "PBEsol single point of the host alone in the dipole's cell, on a finer mesh, in our DFT code (693 atoms): 131 s on one H100.", "PBEsol single point of the defect in the dipole's cell, on a finer mesh, in our DFT code, 2 runs (694 atoms): 109 to 111 s each on one H200.", "PBEsol single point of the defect in the dipole's cell, on a finer mesh, in our DFT code (694 atoms): 130 s on one H100.", "r²SCAN single point of the defect in the dipole's cell, with a search for lower electronic states, in our DFT code (694 atoms): 251 s on one H100.", "r²SCAN single point of the host alone in the dipole's cell, with a search for lower electronic states, in our DFT code (693 atoms): 254 s on one H200.", "RPBE single point of the defect in the dipole's cell, with a search for lower electronic states, in our DFT code (694 atoms): 144 s on one H200.", "RPBE single point of the host alone in the dipole's cell, with a search for lower electronic states, in our DFT code (693 atoms): 140 s on one H200.", "PBEsol relaxation of the host alone in the perfect supercell, with a search for lower electronic states, in our DFT code (216 atoms): 1,036 s on 8 vCPUs (AMD EPYC).", "PBEsol relaxation of the defect in the perfect supercell, with a search for lower electronic states, in our DFT code (217 atoms): 868 s on 8 vCPUs (AMD EPYC).", "PBEsol single point of the host alone in the perfect supercell, on a finer mesh, in our DFT code (216 atoms): 25 s on one H200.", "PBEsol single point of the defect in the perfect supercell, on a finer mesh, in our DFT code (217 atoms): 25 s on one H100.", "r²SCAN single point of the defect in the perfect supercell, with a search for lower electronic states, in our DFT code (217 atoms): 1,458 s on 8 vCPUs (AMD EPYC).", "r²SCAN single point of the host alone in the perfect supercell, with a search for lower electronic states, in our DFT code (216 atoms): 1,299 s on 8 vCPUs (AMD EPYC).", "RPBE single point of the defect in the perfect supercell, with a search for lower electronic states, in our DFT code (217 atoms): 858 s on 8 vCPUs (AMD EPYC).", "RPBE single point of the host alone in the perfect supercell, with a search for lower electronic states, in our DFT code (216 atoms): 767 s on 8 vCPUs (AMD EPYC)."]}